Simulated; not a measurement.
{"material": "Fm-3m LaS(100) on Pbcn Rh₂S₃(100)", "family": "metals on semiconductors and insulators", "design": {"substrate": "Rh2S3", "film": "LaS", "fit": 1}, "method": "One abrupt interface between two stoichiometric slabs in vacuum, at 0 K, with the film strained to the substrate. Indices are on the axes of each space group's standard setting. Each crystal was relaxed beforehand in r²SCAN+rVV10 in VASP. The learned potential PET-MAD ranked its faces and endings, and with D3 chose the arrangement, and but for magnetic metals and some other magnets set the film's thinning and inner displacements and each slab's far face, which DFT holds as they are. r²SCAN+rVV10 in our DFT code (PAW, 480 eV, dipole correction) relaxed up to 6 Å on each side of the interface, and the same atoms of each slab alone, for up to three pairs of endings. The values are those of the pair with the highest work of separation less the cost of its two cuts, which is the potential's less what the bare slabs gain in DFT. Band edges are those of the unstrained bulk crystals in HSE06, plus any spin–orbit shift from r²SCAN in VASP, lined up by the atoms' potentials in each slab's middle, and followed to the interface along any field there.", "check_against_measurements": {"summary": "The barriers were compared with published measurements on 249 pairs, whatever face was measured and with a pair's two barriers related by its measured gap, and were 0.45 eV off for electrons and 0.53 for holes (root mean square), with the largest misses on wide gaps. Their differences between two substrates under one metal beat predicting none, though for electrons only narrowly without the gaps of over 5 eV, but those between two metals on one substrate didn't: they were 0.44 eV off against 0.38, though 70% of those measured at 0.2 eV or more had the right sign. The works were compared with those of 62 pairs, mostly from liquid drops on ceramics or glass and then raised by 28% (the median by which the solid metals' calculated surface energies exceed their liquids' measured surface tensions), and were 0.76 J/m² too high on average, most of all on nitrides, SiC and diamond, and their differences were worse than predicting none (1.04 against 0.54 J/m²). The dipole is unchecked. Where two metals' barriers were calculated to differ by 0.65 eV or more, the measured difference was typically a third of that, so a ranking of metals is the calculation's, and may not hold in real contacts. The 25 electron barriers that were calculated at 0.6 eV or less, with 1.5 eV or more for holes, were 0.5 eV too low on average. About a fifth of the library was added after this comparison: most of its magnets, ordered alloys and semimetals, every crystal of over 24 atoms, and those with Pr, Nd or a noble gas. Eleven electron barriers with those metals, seven of them Cr's, were then 0.77 eV off, or 0.43 without Cr on BN, which was 2.2 eV too low. Three more were stopped unfinished.", "properties": {"electron barrier": {"bar": "missed, with an error in a change of substrate of 0.63 eV, against a bar of 0.40 and 1.31 for predicting no change", "least_change_taken_as_resolved": "0.65 eV"}, "hole barrier": {"bar": "missed, with an error in a change of substrate of 0.80 eV, against a bar of 0.40 and 1.71 for predicting no change", "least_change_taken_as_resolved": "0.8 eV"}}, "failed": {"a barrier's change between two metals on one substrate": "an error of 0.44 eV, against a bar of 0.40 and 0.38 for predicting no change", "work of separation": "an error in a change of 1.04 J/m², against a bar of 0.45 and 0.54 for predicting no change"}}, "warnings": ["Nothing tests how far the two crystals would react in time, or whether this interface could be grown. Other faces, endings or oxygen contents can give very different values."], "caution": "Some of these results are doubtful; see the notes after them.", "substrate": {"formula": "Rh2S3", "space_group": "Pbcn", "lattice_lengths_A": [8.486, 5.989, 6.145], "face": "(100)", "cells_in_the_ending": 1, "outer_planes_before_relaxing": "S₂, Rh₂ at 0.4 Å, S₂ at 1.3 Å, Rh₂ at 2.2 Å", "on_the_relaxed_bare_face": "each element's outermost atom lies at a depth of 0.0 Å for S and 0.5 Å for Rh", "hse06_gap_eV": 1.14, "r2scan_rvv10_gap_without_spin_orbit_coupling_eV": 0.46, "spin_orbit_coupling_included": true, "bare_ionisation_energy_eV": 5.7, "bare_electron_affinity_eV": 4.55}, "film": {"formula": "LaS", "space_group": "Fm-3m", "lattice_lengths_A": [5.866, 5.866, 5.866], "face": "(100)", "cells_in_the_ending": 1, "outer_planes_before_relaxing": "LaS, LaS at 2.9 Å", "on_the_relaxed_bare_face": "each element's outermost atom lies at a depth of 0.0 Å for S and 0.2 Å for La", "note": "The lattice lengths are the unstrained crystal's, and the bare levels the strained film's.", "bare_work_function_eV": 1.99}, "fit": "2 cells of LaS(100) on 1 of Rh₂S₃(100), with [010] along [010], in 36.8 Å² and 76 atoms; the film is strained by +4.8% and +2.1% in the plane and −1.2% along its normal", "values": {"electron_barrier_eV": 0.5, "hole_barrier_eV": 0.64, "work_of_separation_J_per_m2": 2.05, "shortest_distance_across_A": 2.78, "interface_dipole_eV": -3.07}, "standard_errors": {}, "definitions": {"electron_barrier_eV": "The substrate's conduction edge less the Fermi level.", "hole_barrier_eV": "The Fermi level less the substrate's valence edge.", "work_of_separation_J_per_m2": "The energy to part the interface into two relaxed slabs, with the film still strained.", "shortest_distance_across_A": "The shortest distance between an atom of the substrate and one of the film.", "interface_dipole_eV": "How far joining raises the film's levels against the substrate's, from where a common vacuum level puts them."}, "search": ["the learned potential PET-MAD, with D3's dispersion, relaxed 32 placings, and has a work of separation of 2.15 J/m² for this one", "Rh₂S₃ ends, before relaxing and in one cell of its face, in S₂, Rh₂ at 0.4 Å, S₂ at 1.3 Å, Rh₂ at 2.2 Å", "LaS ends, before relaxing and in one cell of its face, in LaS, LaS at 2.9 Å"], "other_endings": [], "bonding": "shortest distance across 2.78 Å (La–S, the film's atom first); contacts within 1.17 times their covalent radii and 0.7 Å of both atoms' shortest: La–S 13.6 per nm² at 2.78–3.43 Å, La–Rh 8.2 per nm² at 2.89–3.46 Å", "structure": {"cell_A": [[5.989, 0.0, 0.0], [0.0, 6.145, 0.0], [0.0, 0.0, 50.4]], "symbols": "S S Rh Rh S S Rh Rh S S S S Rh Rh S S Rh Rh S S S S Rh Rh S S Rh Rh S S S S Rh Rh S S Rh Rh S S S S Rh Rh S S Rh Rh S S S S Rh Rh S S Rh Rh S S La S La S La S La S La S La S La S La S", "substrate_atoms": 60, "positions_from_the_learned_potential_A": [[3.63, 0.63, 7.61], [2.35, 3.71, 7.6], [4.38, 2.78, 8.12], [1.6, 5.85, 8.12], [0.33, 1.49, 8.84], [5.65, 4.56, 8.84], [1.5, 3.26, 9.81], [4.49, 0.19, 9.81], [2.37, 5.47, 10.23], [3.62, 2.39, 10.23], [0.65, 2.42, 11.84], [5.33, 5.49, 11.84], [1.48, 0.2, 12.22], [4.51, 3.27, 12.22], [2.71, 4.61, 13.13], [3.28, 1.54, 13.13], [4.5, 5.94, 14.03], [1.49, 2.87, 14.03], [5.34, 3.73, 14.42], [0.65, 0.65, 14.42], [3.65, 0.65, 16.08], [2.34, 3.73, 16.08], [4.48, 2.87, 16.47], [1.51, 5.94, 16.47], [0.29, 1.54, 17.37], [5.7, 4.61, 17.37], [1.51, 3.27, 18.28], [4.48, 0.2, 18.28], [2.34, 5.49, 18.66], [3.65, 2.42, 18.66], [0.65, 2.42, 20.33], [5.34, 5.49, 20.33], [1.49, 0.2, 20.71], [4.5, 3.27, 20.71], [2.71, 4.61, 21.61], [3.28, 1.54, 21.61], [4.5, 5.94, 22.52], [1.49, 2.87, 22.52], [5.34, 3.73, 22.9], [0.65, 0.65, 22.9], [3.65, 0.65, 24.57], [2.34, 3.73, 24.57], [4.48, 2.87, 24.95], [1.51, 5.94, 24.95], [0.29, 1.54, 25.86], [5.7, 4.61, 25.86], [1.52, 3.27, 26.78], [4.49, 0.19, 26.76], [2.34, 5.49, 27.16], [3.67, 2.42, 27.16], [0.66, 2.39, 28.77], [5.36, 5.46, 28.73], [1.48, 0.18, 29.17], [4.54, 3.24, 29.19], [2.69, 4.54, 30.14], [3.33, 1.46, 30.13], [4.5, 5.85, 31.02], [1.51, 2.72, 30.98], [5.35, 3.67, 31.42], [0.66, 0.56, 31.49], [2.62, 2.06, 42.56], [2.62, 5.13, 42.8], [2.63, 5.14, 39.81], [2.62, 2.06, 39.79], [2.62, 2.07, 36.88], [2.63, 5.14, 36.81], [2.64, 5.09, 33.14], [2.63, 2.12, 34.0], [5.62, 5.13, 42.56], [5.62, 2.06, 42.8], [5.62, 2.06, 39.81], [5.62, 5.13, 39.79], [5.62, 5.13, 36.94], [5.61, 2.05, 36.8], [5.58, 1.95, 33.66], [5.64, 5.1, 34.23]], "relaxed_positions_A": [[3.63, 0.63, 7.61], [2.35, 3.71, 7.6], [4.38, 2.78, 8.12], [1.6, 5.85, 8.12], [0.33, 1.49, 8.84], [5.65, 4.56, 8.84], [1.5, 3.26, 9.81], [4.49, 0.19, 9.81], [2.37, 5.47, 10.23], [3.62, 2.39, 10.23], [0.65, 2.42, 11.84], [5.33, 5.49, 11.84], [1.48, 0.2, 12.22], [4.51, 3.27, 12.22], [2.71, 4.61, 13.13], [3.28, 1.54, 13.13], [4.5, 5.94, 14.03], [1.49, 2.87, 14.03], [5.34, 3.73, 14.42], [0.65, 0.65, 14.42], [3.65, 0.65, 16.08], [2.34, 3.73, 16.08], [4.48, 2.87, 16.47], [1.51, 5.94, 16.47], [0.29, 1.54, 17.37], [5.7, 4.61, 17.37], [1.51, 3.27, 18.28], [4.48, 0.2, 18.28], [2.34, 5.49, 18.66], [3.65, 2.42, 18.66], [0.65, 2.42, 20.33], [5.34, 5.49, 20.33], [1.49, 0.2, 20.71], [4.5, 3.27, 20.71], [2.71, 4.61, 21.61], [3.28, 1.54, 21.61], [4.5, 5.94, 22.52], [1.49, 2.87, 22.52], [5.34, 3.73, 22.9], [0.65, 0.65, 22.9], [3.65, 0.65, 24.57], [2.34, 3.73, 24.57], [4.48, 2.87, 24.95], [1.51, 5.94, 24.95], [0.29, 1.54, 25.86], [5.7, 4.61, 25.86], [1.51, 3.28, 26.77], [4.49, 0.19, 26.75], [2.35, 5.49, 27.17], [3.65, 2.41, 27.17], [0.66, 2.42, 28.77], [5.35, 5.49, 28.75], [1.49, 0.21, 29.19], [4.53, 3.25, 29.23], [2.67, 4.56, 30.17], [3.31, 1.5, 30.2], [4.46, 5.87, 31.08], [1.47, 2.75, 30.99], [5.31, 3.71, 31.44], [0.65, 0.57, 31.5], [2.66, 2.01, 42.6], [2.66, 5.09, 42.84], [2.67, 5.09, 39.85], [2.66, 2.01, 39.84], [2.65, 2.03, 36.93], [2.67, 5.1, 36.85], [2.72, 5.07, 33.24], [2.68, 2.03, 34.09], [5.66, 5.09, 42.6], [5.66, 2.01, 42.84], [5.66, 2.02, 39.85], [5.66, 5.09, 39.84], [5.65, 5.08, 36.98], [5.65, 2.01, 36.84], [5.63, 1.95, 33.7], [5.71, 5.02, 34.26]], "largest_force_eV_per_A": 0.021}, "notes_on_the_results": {"known_limit": "Against measurements of liquid metals on crystals with a gap, this method's works of separation did worse than predicting no change. They are those of ideal, clean faces, and can be many times the measured ones, above all on diamond, SiC and nitrides. "}, "run_times": ["structure search with the learned potential PET-MAD and D3 (76 atoms): 156 s on 16 vCPUs (AMD EPYC).", "r²SCAN+rVV10 potentials and edges of a bulk crystal in our DFT code (20 atoms): 7 s on 16 vCPUs (AMD EPYC).", "HSE06 band edges of a bulk crystal in our DFT code (20 atoms): 10 s on 60 vCPUs (AMD EPYC).", "r²SCAN+rVV10 relaxation of a slab in our DFT code, 3 runs (16 to 76 atoms): 18 to 209 s each on 16 vCPUs (AMD EPYC, Intel Xeon).", "r²SCAN+rVV10 single point of a slab in our DFT code, 3 runs (16 to 76 atoms): 14 to 151 s each on 16 vCPUs (AMD EPYC)."]}